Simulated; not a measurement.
{"property": "how strain changes a point defect's energies", "host": "quartz-type GeO2", "formula": "GeO2", "defect": "P on a site of Ge", "symbol": "P_Ge", "method": "Plane-wave PAW DFT, in a supercell of 126 sites with one k-point away from Γ, Gaussian smearing of 0.01 eV and no symmetry, at 0 K and without vibrations, dispersion or spin–orbit coupling. Each charge starts from its own lowest site, structure and spin, which a search of many sites, rebonded shapes and random moves had found in r²SCAN and HSE06, without strain and with an older build. HSE06 relaxed the atoms to 0.005 eV/Å without strain, and to 0.01 at each strain of the series. DD-r²SCAN and r²SCAN each moved the atoms again, without strain. Each method has its own lattice and elastic constants, and its cutoff's middle is 510 eV in HSE06, 570 eV in DD-r²SCAN and 570 eV in r²SCAN. DD-r²SCAN is a dielectric-dependent global hybrid on r²SCAN, whose 33.9% of exact exchange is the inverse of r²SCAN's optical permittivity. Each relaxed cell was searched for lower electronic states. A strained one starts from the unstrained structure and magnetic order, so another form may come lower under strain. Dipoles come from the stress less the perfect supercell's, averaged over the defect's own symmetry. Charged formation energies have Kumagai and Oba's correction, with r²SCAN's static permittivity and its slope in the strain. Their dipoles take the band edge's own slope, in place of the program's estimated offset.", "known_error": "Against measurements, and as a share of their mean size, HSE06 missed the volumes of 12 dopants in Si, Ge, GaAs and diamond by 20% on average, the pressure shifts of 16 levels in Si, Ge, GaAs and InP by 19%, and the traceless dipoles of 6 defects in Si and diamond by 26%, with every clear sign right. Most of those levels' shifts are largely the band's own. No other host was checked, and so no oxide or nitride.", "definitions": "Strain and stress are positive in tension. The conventional cell's a lies along x and its b in the plane of x and y, and tensors are listed as xx, yy, zz, yz, xz and xy. The elastic dipole is minus the formation energy's slope in the strain, with the atoms' chemical potentials fixed. The relaxation volume is that energy's slope in the pressure, where 1 Å³ is 6.24 meV/GPa. It's the crystal's change of volume at a fixed number of sites. An atom's listed neighbours are only its nearest, and may leave out bonds that are over about a tenth longer. A charged defect's values depend on where its electrons go, and have the Fermi level tied to the valence band's top unless they name the conduction band. Where a strain splits either edge, dipoles and slopes take its mean, while the series takes the highest valence state and the lowest conduction one. Under biaxial strain the crystal is a film on the named plane with a free face, and under uniaxial stress a bar along the named direction with free sides, both by linear elasticity. Slopes are for the printed orientation under each equivalent plane or direction. The series takes at each sign the one that lowers the energy most, as if the defect could turn. The values hold only for the printed form and its copies under the host's symmetry. Any form on an unlike site or along an unlike bond wasn't strained, though it can lie close in energy and have slopes of the other sign.", "notes": ["By the search it can also take the charge -1, at which it wasn't strained."], "host_crystal": {"space_group": "P3_121", "a_b_c_Å": {"HSE06": [5.066, 5.066, 5.698], "DD-r²SCAN": [4.996, 4.996, 5.633], "r²SCAN": [4.987, 4.987, 5.675]}, "volume_per_atom_Å3": {"HSE06": 14.07, "DD-r²SCAN": 13.53, "r²SCAN": 13.58}, "bulk_modulus_GPa": {"HSE06": 37, "DD-r²SCAN": 39, "r²SCAN": 40}, "elastic_constants_in_HSE06_GPa": {"C11": 62, "C12": 19, "C13": 22, "C14": -3, "C24": 3, "C33": 99, "C44": 37, "C56": -3, "C66": 22}, "band_gap_eV": {"HSE06": 5.51, "DD-r²SCAN": 7.84, "r²SCAN": 4.22}, "gap_under_pressure_meV_per_GPa": {"HSE06": 56.0, "DD-r²SCAN": 51.3, "r²SCAN": 41.7}, "dipole_to_add_per_unit_charge_for_the_conduction_band_in_HSE06_eV": [2.2, 2.2, 1.5, 0.0, 0.0, 0.0]}, "states": [{"charge": 1, "net_spin_μB": 0, "structure_in_HSE06": {"point_group_within_0.1_Å": "2", "in_words": "One P has 4 O at 1.53 to 1.54 Å, and lies on a site of Ge, which in the perfect crystal has 4 neighbours at a mean 1.74 Å.", "nearest_atoms_Å": ["P 0.00 0.00 0.00", "O -0.88 -0.51 -1.16", "O 1.41 0.23 -0.55", "O -0.52 1.33 0.55", "O 0.00 -1.02 1.15"]}, "Bader_charges_and_volumes_in_HSE06": "P +3.92 e and 2.7 Å³; the perfect host's Ge +2.60 e and 7.5 Å³; the perfect host's O -1.30 e and 17.3 Å³", "elastic_dipole_eV": {"HSE06": [-3.5, -2.3, -2.9, 0.2, -0.4, 1.0], "DD-r²SCAN": [-3.3, -2.2, -2.6, 0.2, -0.4, 1.0], "r²SCAN": [-3.1, -2.1, -2.6, 0.2, -0.3, 0.9]}, "relaxation_volume_Å3": {"HSE06": -12.6, "DD-r²SCAN": -11.5, "r²SCAN": -10.4}, "relaxation_volume_with_the_Fermi_level_at_the_conduction_band_Å3": {"HSE06": -3.6, "DD-r²SCAN": -3.2, "r²SCAN": -3.8}, "slopes_of_the_formation_energy": {"meV_per_%_of_biaxial_strain": {"(0 0 1)": {"HSE06": 45, "DD-r²SCAN": 45, "r²SCAN": 40}}, "meV_per_%_of_strain_under_uniaxial_stress": {"[1 0 0], [0 1 0]": {"HSE06": 24, "DD-r²SCAN": 23, "r²SCAN": 20}, "[1 1 0]": {"HSE06": 3, "DD-r²SCAN": 2, "r²SCAN": 1}}}}], "agreement_of_the_methods": "Each of the defect's volumes and slopes has 3 methods. Of the 4 that aren't close to zero, they agree on every sign, and their range is a median 14% of the largest size.", "series_in_HSE06": {"hydrostatic_pressure": {"volume_change_%": [-1.5, 0.0, 1.5], "pressure_GPa": [0.57, 0.0, -0.55], "band_gap_eV": [5.543, 5.513, 5.48], "charge_+1": {"change_in_formation_energy_meV": [-41, 0, 42], "the_same_at_the_conduction_band_meV": [-11, 0, 9], "mean_distance_from_P_to_its_4_nearest_O_Å": [1.534, 1.535, 1.535]}}, "biaxial_strain_on_(0 0 1)": {"strain_%": [-2.0, -1.0, 0.0, 1.0, 2.0], "stress_GPa": [-1.51, -0.73, 0.0, 0.7, 1.36], "volume_change_per_unit_strain": 1.55, "band_gap_eV": [5.557, 5.546, 5.513, 5.474, 5.432], "rise_of_the_valence_top_beyond_its_mean_slope_meV": [26, 3, 0, 0, 0], "charge_+1": {"change_in_formation_energy_meV": [-60, -40, 0, 44, 88], "the_same_at_the_conduction_band_meV": [-16, -7, 0, 5, 7], "mean_distance_from_P_to_its_4_nearest_O_Å": [1.534, 1.535, 1.535, 1.535, 1.535]}}, "uniaxial_stress_along_[1 0 0]_unless_another_is_named": {"strain_%": [-1.0, 0.0, 1.0], "stress_GPa": [-0.52, 0.0, 0.54], "volume_change_per_unit_strain": 0.58, "band_gap_eV": [5.525, 5.513, 5.498], "charge_+1": {"direction": ["[1 0 0]", null, "[1 1 0]"], "change_in_formation_energy_meV": [-22, 0, 2], "the_same_at_the_conduction_band_meV": [-10, 0, -13], "mean_distance_from_P_to_its_4_nearest_O_Å": [1.535, 1.535, 1.535]}}}, "run_times": ["HSE06 relaxation and search for lower states of the perfect supercell, in the DFT code (126 atoms): 28 s on one H200.", "HSE06 relaxation and search for lower states, in the DFT code (126 atoms): 811 s on 16 vCPUs (Intel Xeon).", "HSE06 relaxations and searches for lower states under strain of the perfect supercell, in the DFT code, 4 runs (126 atoms): 38 to 70 s each on one H200.", "HSE06 relaxations and searches for lower states under strain, in the DFT code (126 atoms): 3,822 s on 16 vCPUs (AMD EPYC).", "DD-r²SCAN relaxation and search for lower states of the perfect supercell, in the DFT code (126 atoms): 34 s on one H200.", "DD-r²SCAN relaxation and search for lower states, in the DFT code (126 atoms): 1,140 s on 16 vCPUs (Intel Xeon).", "r²SCAN relaxation and search for lower states of the perfect supercell, in the DFT code (126 atoms): 163 s on 8 vCPUs (AMD EPYC).", "r²SCAN relaxation and search for lower states, in the DFT code (126 atoms): 95 s on 8 vCPUs (AMD EPYC)."]}